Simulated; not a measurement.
{"series": "Pairs of an interstitial Cr with a defect on a site of Si in silicon, at the charge 0", "what_changes": "the partner", "about": "These values are gathered from the members' own records, and the series may have further members that aren't given here. A pair of members is compared in the methods that have both. The methods disagree on it if two put it in opposite orders, each by more than any stated margin, and it's otherwise too close to tell if one is within that margin. Signs are counted likewise. A percentage is null where the mean size is within the margin. Agreement between methods doesn't show that they're right.", "quantities": [{"quantity": "the relaxation volume, in Å³", "methods_and_checks": ["Plane-wave PAW DFT, from supercells' stresses, with each method on its own lattice. Against measurements, and as a share of their mean size, HSE06 missed the volumes of 12 dopants in Si, Ge, GaAs and diamond by 20% on average, the pressure shifts of 16 levels in Si, Ge, GaAs and InP by 19%, and the traceless dipoles of 6 defects in Si and diamond by 26%, with every clear sign right. Most of those levels' shifts are largely the band's own. No other host was checked, and so no oxide or nitride."], "members": [{"member": "Al on a site of Si", "HSE06": 12.8, "DD-r²SCAN": 12.2, "r²SCAN": 11.4}, {"member": "Au on a site of Si", "HSE06": 10.2, "DD-r²SCAN": 9.5, "r²SCAN": 8.6}, {"member": "B on a site of Si", "HSE06": -8.5, "DD-r²SCAN": -8.8, "r²SCAN": -9.6}, {"member": "C on a site of Si", "HSE06": -7.6, "DD-r²SCAN": -8.0, "r²SCAN": -8.7}, {"member": "Ga on a site of Si", "HSE06": 11.3, "DD-r²SCAN": 10.3, "r²SCAN": 9.5}, {"member": "In on a site of Si", "HSE06": 19.0, "DD-r²SCAN": 18.4, "r²SCAN": 17.8}, {"member": "Zn on a site of Si", "HSE06": 9.8, "DD-r²SCAN": 8.4, "r²SCAN": 7.4}], "agreement": {"margin": 0.7, "all methods": {"on_each_member's_sign": {"agree": 7, "disagree": 0}, "on_each_pair's_order": {"agree": 20, "disagree": 0, "too_close_to_tell": 1}}, "DD-r²SCAN against HSE06": {"on_each_member's_sign": {"agree": 7, "disagree": 0}, "on_each_pair's_order": {"agree": 20, "disagree": 0, "too_close_to_tell": 1}, "mean_difference": -0.714, "mean_absolute_difference_as_percent_of_the_mean_size": 6.3, "mean_absolute_difference_in_changes_between_members_as_percent_of_their_mean_size": 3.7}, "r²SCAN against HSE06": {"on_each_member's_sign": {"agree": 7, "disagree": 0}, "on_each_pair's_order": {"agree": 20, "disagree": 0, "too_close_to_tell": 1}, "mean_difference": -1.51, "mean_absolute_difference_as_percent_of_the_mean_size": 13.4, "mean_absolute_difference_in_changes_between_members_as_percent_of_their_mean_size": 4.6}}}]}